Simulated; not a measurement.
{"subject": "Segregation of F to the (20-21)[1-210] symmetric tilt boundary of Ru (hcp)", "series": ["Guests at the (20-21)[1-210] symmetric tilt boundary of Ru (hcp), in which the guest changes", "F at the grain boundaries of Ru (hcp), in which the boundary changes", "F at the (20-21)[1-210] symmetric tilt boundary of hcp metals, in which the host changes"], "method": "Plane-wave PAW r²SCAN, at a cutoff of 570 eV, with no spin–orbit coupling, zero-point energy or entropy. The periodic cell has 132 sites and one guest for every 0.72 nm² of the boundary, 8.1 Å from its images. Its size is fixed, and its second boundary, whose atoms are held, is 12.5 Å away. The learned potential PET-MAD proposed forms at the boundary from 63 starts. r²SCAN relaxed 7 of those forms, mostly the likeliest to be lowest. The perfect crystal, in a cell of 96 sites, was searched likewise. The starts had the guest both on sites and in holes, and an atom that it replaces goes to the perfect crystal. A guest beside a vacancy wasn't tried, and a large one may lie lower there. Relaxations ran to 0.015 eV/Å, looser than the program's default, on 5 k-points with a Gaussian smearing of 0.25 eV. Each energy is a single point on 33 k-points, at a smearing of 0.15 eV, with a search for lower electronic states, extrapolated to no smearing. In those the program solves a few k-points and interpolates to the rest, which isn't its default, and the search's trials take a coarser mesh. The other cells' meshes are about as dense. The other methods are such single points on r²SCAN's lowest structures, scaled to their own volume of Ru: PBEsol (510 eV, lengths × 0.9954) and RPBE (510 eV, lengths × 1.0116). Neighbours are an element's atoms up to 1.25 times as far as its nearest. A segregation energy is a form's energy less that of the guest's lowest form in the perfect crystal, so a negative one means that the boundary binds it. Whether the guest would dissolve or precipitate isn't tested.", "known_errors": "In our tests on 14 cases in metals, twice the area moved the lowest segregation energy by 0.04 eV on average (6% of the mean size, and at most 0.20 eV), and the change in the work of separation by 0.05 eV on average (5% of the mean size, and at most 0.39 eV). Harder searches on other potentials found a form over 0.05 eV lower, in the bulk or at the boundary, in none of 40 random cases, and on the faces in 1 of 40.", "lab_check": "This sort missed its lab check, of segregation energies in metals. Differences between guests' enthalpies in one metal were off by 0.43 eV, or 139% of their measured size. The median of three of our higher-energy boundaries stood for a polycrystal. Ours is the lowest site's energy at 0 K, while a measurement is made hot, and averages over many sites.", "clean_boundary": {"method": "r²SCAN", "crystal": "hcp", "disorientation_deg": 30.73, "energy_J_m2": 1.03, "excess_volume_A": 0.12, "work_of_separation_J_m2": 5.5, "roomiest_hole_radius_A": 2.03, "roomiest_hole_radius_in_the_bulk_A": 1.89, "repeat_in_coincidence_cells": 1, "found_by": "A search of 1,447 trials on interatomic potentials, ranked by the learned PET-MAD, varied the grains' slide, the boundary's number of atoms and its repeat, at the crystal's composition. r²SCAN relaxed the lowest candidates, and this is the lowest of those that ended soundly, or the simplest that ties with it."}, "in_the_perfect_crystal": [{"form": "in place of Ru", "r²SCAN": {"site_without_the_guest": {"neighbours": "12 Ru at a mean 2.67 Å", "Voronoi_volume_A3": 13.5}, "guest_off_that_site_A": 0.73, "guest_to_neighbours_A": {"Ru": [2.14, 2.15, 2.15]}, "guest_Voronoi_volume_A3": 13.5, "largest_move_of_the_host_A": 0.06, "guest_Bader_charge_e": -0.68}}, {"form": "interstitial", "r²SCAN": {"nearest_site_of_the_clean_cell_A": 1.68, "guest_to_neighbours_A": {"Ru": [1.99, 1.99, 1.99, 2.32, 2.32, 2.32]}, "guest_Voronoi_volume_A3": 9.9, "largest_move_of_the_host_A": 0.3, "guest_Bader_charge_e": -0.73, "above_the_lowest_eV": 1.62}}], "at_the_boundary": [{"form": "in place of Ru, 0.9 Å from the plane", "such_places_per_nm2": 8.37, "r²SCAN": {"site_without_the_guest": {"neighbours": "10 Ru at a mean 2.62 Å", "Voronoi_volume_A3": 13.9}, "guest_off_that_site_A": 0.73, "guest_to_neighbours_A": {"Ru": [2.12, 2.16, 2.17]}, "guest_Voronoi_volume_A3": 14.1, "largest_move_of_the_host_A": 0.07, "guest_Bader_charge_e": -0.7, "segregation_energy_eV": -1.66}}, {"form": "in place of Ru, 0.8 Å from the plane", "such_places_per_nm2": 8.37, "r²SCAN": {"site_without_the_guest": {"neighbours": "11 Ru at a mean 2.65 Å", "Voronoi_volume_A3": 13.9}, "guest_off_that_site_A": 0.77, "guest_to_neighbours_A": {"Ru": [2.14, 2.26, 2.27]}, "guest_Voronoi_volume_A3": 14.2, "largest_move_of_the_host_A": 0.06, "guest_Bader_charge_e": -0.71, "segregation_energy_eV": -1.36}}, {"form": "in place of Ru, 0.3 Å from the plane (the roomiest site)", "such_places_per_nm2": 4.18, "r²SCAN": {"site_without_the_guest": {"neighbours": "12 Ru at a mean 2.73 Å", "Voronoi_volume_A3": 14.7}, "guest_off_that_site_A": 0.79, "guest_to_neighbours_A": {"Ru": [2.18, 2.24, 2.46, 2.67]}, "guest_Voronoi_volume_A3": 14.9, "largest_move_of_the_host_A": 0.11, "guest_Bader_charge_e": -0.71, "segregation_energy_eV": -1.01}}, {"form": "in place of Ru, 4.0 Å from the plane (the tightest site)", "such_places_per_nm2": 8.37, "r²SCAN": {"site_without_the_guest": {"neighbours": "12 Ru at a mean 2.66 Å", "Voronoi_volume_A3": 13.3}, "guest_off_that_site_A": 0.64, "guest_to_neighbours_A": {"Ru": [2.2, 2.2, 2.56, 2.57, 2.59, 2.6]}, "guest_Voronoi_volume_A3": 13.3, "largest_move_of_the_host_A": 0.1, "guest_Bader_charge_e": -0.71, "segregation_energy_eV": -0.48}}, {"form": "in place of Ru, 1.4 Å from the plane", "such_places_per_nm2": 8.37, "r²SCAN": {"site_without_the_guest": {"neighbours": "12 Ru at a mean 2.69 Å", "Voronoi_volume_A3": 13.7}, "guest_off_that_site_A": 1.0, "guest_to_neighbours_A": {"Ru": [2.16, 2.16, 2.29, 2.3]}, "guest_Voronoi_volume_A3": 13.8, "largest_move_of_the_host_A": 0.12, "guest_Bader_charge_e": -0.7, "segregation_energy_eV": -0.39}}, {"form": "interstitial, 0.6 Å from the plane", "such_places_per_nm2": 8.37, "r²SCAN": {"nearest_site_of_the_clean_cell_A": 1.67, "guest_to_neighbours_A": {"Ru": [1.98, 1.98, 2.02, 2.37, 2.37]}, "guest_Voronoi_volume_A3": 10.8, "largest_move_of_the_host_A": 0.34, "guest_Bader_charge_e": -0.71, "segregation_energy_eV": -0.33}}], "lowest_form": {"segregation_energy_eV": {"r²SCAN": -1.66, "PBEsol": -1.67, "RPBE": -1.53}, "agreement": "The methods agree on the sign. In r²SCAN, PBEsol and RPBE the boundary binds the guest. They span 0.14 eV, or 8% of the largest."}, "cohesion": {"method": "The cell is parted at the weakest cut that was found for the clean boundary (others may be as weak) by 13 Å of vacuum, with a dipole correction, and relaxed. The change in the work of separation is the guest's energy on the faces less that in its lowest form at the boundary (Rice and Wang's measure), so a positive one strengthens it and a negative one embrittles it. This is ideal brittle parting, with no plasticity, and it matters only as far as the guest gathers there. r²SCAN relaxed 4 of the potential's forms on the faces.", "lab_check": "This sort passed its lab check, of the sign of a guest's effect on cohesion in metals. Most of those measurements are loose, and the size of the change is unchecked.", "doubts": ["Some of these results are doubtful; see the notes after them."], "with_the_guest_in_its_lowest_form_on_or_just_under_either_face": {"form": "added, 1.6 Å beyond the outermost plane of a face", "r²SCAN": {"guest_to_neighbours_A": {"Ru": [2.1, 2.1]}, "largest_move_of_the_host_A": 0.08, "guest_Bader_charge_e": -0.66, "change_in_work_function_eV": 0.38, "segregation_energy_eV": -5.35}, "change_in_work_of_separation_eV_per_guest": {"r²SCAN": -3.69, "PBEsol": -3.93, "RPBE": -3.76}, "at_this_coverage": {"r²SCAN": {"J_m2": -0.82, "percent_of_the_clean_work": -15.0}}, "agreement": "The methods agree on the sign. In r²SCAN, PBEsol and RPBE it lowers the work of separation of the boundary. They span 0.24 eV, or 6% of the largest."}, "with_the_guest_left_where_that_cut_finds_it": {"form": "1.4 Å beyond the outermost plane of a face, with one Ru site left empty 2.2 Å away", "r²SCAN": {"site_without_the_guest": {"neighbours": "8 Ru at a mean 2.63 Å"}, "guest_off_that_site_A": 2.23, "guest_to_neighbours_A": {"Ru": [2.09, 2.09]}, "largest_move_of_the_host_A": 0.08, "guest_Bader_charge_e": -0.66, "change_in_work_function_eV": 0.19, "segregation_energy_eV": -4.5}, "change_in_work_of_separation_eV_per_guest": {"r²SCAN": -2.84, "PBEsol": -2.97, "RPBE": -2.96}, "at_this_coverage": {"r²SCAN": {"J_m2": -0.63, "percent_of_the_clean_work": -11.5}}, "agreement": "The methods agree on the sign. In r²SCAN, PBEsol and RPBE it lowers the work of this parting, which isn't the easiest. They span 0.13 eV, or 4% of the largest."}, "notes_on_the_results": {"doubts": ["In r²SCAN, on the faces, the cell without the guest is magnetic, which may be an artefact."]}}, "structure": {"about": "The lowest form at the boundary, relaxed in r²SCAN, in Å, from the guest outwards. The boundary is normal to z.", "cell": [[8.112, 0.0, 0.0], [-4.056, 8.84, 0.0], [0.0, 0.0, 25.071]], "atoms": "F 0.00 0.00 0.00; Ru 0.00 0.67 2.01; Ru 1.38 -1.60 -0.46; Ru -1.39 -1.60 -0.46; Ru 2.76 0.68 -0.33; Ru -2.77 0.68 -0.33; Ru -1.37 0.06 -2.53; Ru 1.37 0.06 -2.53; Ru 1.36 -1.60 2.20; Ru -1.36 -1.59 2.20; Ru 1.34 2.53 -1.48; Ru -1.35 2.53 -1.48; Ru 0.00 3.11 0.86; Ru 2.70 0.65 2.01; Ru -2.70 0.65 2.01; Ru 0.00 -2.20 -2.65; Ru 0.00 -3.46 0.87; Ru -2.71 3.11 0.85; Ru 0.00 1.90 -3.77; Ru 1.34 2.52 3.22; Ru -1.35 2.52 3.22; Ru 4.05 -1.59 -0.47; Ru 2.71 -2.23 -2.66; Ru -2.71 -2.23 -2.65; Ru 1.34 0.06 4.22; Ru -1.34 0.06 4.22; Ru 2.70 -3.45 0.87; Ru 1.36 -4.06 -1.34; Ru -1.36 -4.06 -1.34; Ru -4.06 0.05 -2.54; Ru 0.00 -0.58 -4.75; Ru 4.05 -1.59 2.20; Ru 0.00 -2.23 4.38; Ru -4.06 2.56 -1.53; Ru 2.70 1.92 -3.80; Ru -2.71 1.92 -3.80; Ru -1.35 -4.09 3.07; Ru 1.35 -4.09 3.07; Ru -2.69 -0.57 -4.73; Ru 2.69 -0.57 -4.73; Ru 2.70 -2.22 4.38; Ru -2.70 -2.22 4.38; Ru -1.35 4.15 -3.61; Ru 1.35 4.15 -3.61; Ru -4.06 2.50 3.22; Ru 0.00 1.91 5.52; Ru 1.35 -2.84 -4.94; Ru -1.36 -2.84 -4.94; Ru -4.06 0.06 4.25; Ru 4.06 -4.09 -1.33; Ru -5.41 3.12 0.85; Ru 1.35 1.29 -6.05; Ru -1.35 1.29 -6.05; Ru 2.70 1.90 5.52; Ru -2.70 1.90 5.52; Ru 5.41 -3.45 0.87; Ru 0.00 -0.58 6.47; Ru 4.06 -4.07 3.06; Ru -4.06 4.16 -3.62; Ru 0.00 3.54 -5.86; Ru 1.35 4.16 5.34; Ru -1.35 4.16 5.34; Ru 4.05 -2.84 -4.93; Ru -2.70 -0.58 6.48; Ru 2.71 -0.58 6.48; Ru 1.36 -1.20 -7.01; Ru -1.35 -1.20 -7.01; Ru -2.70 3.54 -5.87; Ru 1.35 -2.84 6.66; Ru -1.35 -2.84 6.66; Ru -4.06 1.28 -6.05; Ru -4.06 4.15 5.34; Ru 0.00 -3.45 -7.19; Ru 1.35 1.28 7.78; Ru -1.35 1.28 7.78; Ru 4.06 -1.20 -7.01; Ru 4.05 -2.84 6.66; Ru 0.00 0.64 -8.28; Ru 0.00 3.54 7.59; Ru 2.70 -3.46 -7.19; Ru -5.41 3.54 -5.87; Ru 2.70 0.65 -8.28; Ru -2.71 0.65 -8.28; Ru -1.35 2.93 -8.15; Ru 1.35 2.93 -8.15; Ru -2.70 3.54 7.59; Ru -4.06 1.28 7.78; Ru -1.35 -1.21 8.73; Ru 1.35 -1.21 8.73; Ru 0.00 -1.82 -9.30; Ru 0.00 -3.46 8.91; Ru -4.06 2.93 -8.15; Ru 5.40 -3.45 -7.19; Ru 4.06 -1.21 8.73; Ru -2.70 -1.82 -9.30; Ru 2.70 -1.82 -9.30; Ru 2.70 -3.46 8.91; Ru -5.41 3.54 7.59; Ru 0.00 0.64 10.01; Ru 2.70 0.64 10.01; Ru -2.70 0.64 10.01; Ru 1.35 2.92 9.88; Ru -1.35 2.92 9.88; Ru 1.35 -4.06 -9.47; Ru -1.35 -4.06 -9.47; Ru -1.35 0.04 -10.50; Ru 1.35 0.04 -10.50; Ru 0.00 2.28 -10.34; Ru -2.70 2.28 -10.34; Ru 2.70 2.28 -10.34; Ru 5.41 -3.46 8.91; Ru -4.06 2.92 9.88; Ru 4.05 -4.06 -9.47; Ru 0.00 -1.82 11.03; Ru -4.06 0.04 -10.50; Ru 2.70 -1.82 11.03; Ru -2.70 -1.82 11.03; Ru 1.35 -4.07 11.19; Ru -1.35 -4.07 11.19; Ru -1.35 -2.42 -11.67; Ru 1.35 -2.42 -11.67; Ru 0.00 2.28 12.07; Ru -1.35 0.04 12.22; Ru 1.35 0.04 12.22; Ru -1.35 4.15 -11.67; Ru 1.35 4.15 -11.67; Ru -2.70 2.28 12.07; Ru 2.70 2.28 12.07; Ru 4.05 -4.07 11.19; Ru 4.06 -2.42 -11.67; Ru -4.06 0.04 12.22; Ru -4.06 4.15 -11.67"}, "run_times": ["relaxations with the learned potential PET-MAD, which propose the guest's sites, 4 runs (96 to 132 atoms): 73 to 322 s each on 16 vCPUs (AMD EPYC).", "r²SCAN relaxation, 6 runs (96 to 97 atoms): 98 to 581 s each on 8 vCPUs (AMD EPYC).", "r²SCAN single point, with a search for lower electronic states, in the DFT code, 3 runs (96 to 97 atoms): 32 to 35 s each on one H200.", "PBEsol stresses of the perfect crystal, for its lattice, in the DFT code (2 atoms): 13 s on 16 vCPUs (AMD EPYC).", "PBEsol single point, with a search for lower electronic states, in the DFT code, 2 runs (96 atoms): 569 to 677 s each on 8 vCPUs (AMD EPYC).", "RPBE stresses of the perfect crystal, for its lattice, in the DFT code (2 atoms): 13 s on 16 vCPUs (AMD EPYC).", "RPBE single point, with a search for lower electronic states, in the DFT code, 2 runs (96 atoms): 547 to 587 s each on 8 vCPUs (AMD EPYC).", "r²SCAN relaxation, 9 runs (132 to 133 atoms): 186 to 877 s each on 16 vCPUs (AMD EPYC, Intel Xeon).", "r²SCAN single point, with a search for lower electronic states, in the DFT code (132 atoms): 1,534 s on 16 vCPUs (Intel Xeon).", "r²SCAN single point, with a search for lower electronic states, in the DFT code, 9 runs (132 to 133 atoms): 52 to 272 s each on one H100.", "PBEsol single point, with a search for lower electronic states, in the DFT code, 5 runs (132 to 133 atoms): 25 to 47 s each on one H100.", "RPBE single point, with a search for lower electronic states, in the DFT code, 5 runs (132 to 133 atoms): 27 to 52 s each on one H100.", "r²SCAN relaxation, 6 runs (132 to 133 atoms): 20 to 28 s each on one H100."]}